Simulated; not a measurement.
{"material": "amorphous Ge₃₀As₁₆S₅₄", "family": "chalcogenide glasses", "design": {"Ge": 30, "As": 16, "Sb": 0, "Si": 0, "Ga": 0, "chalcogens": {"S": 100}}, "nominal_atomic_percent": {"Ge": 30, "As": 16, "S": 54.0}, "method": "One small cell of this glass, which a learned potential quenched from the melt. r²SCAN-D3 in the DFT code relaxed the atoms without spin, in a cell whose volume the potential had set, and HSE06 was run on the result. A gap lies between a cell's highest filled and lowest empty levels at Γ. The gap without tail states leaves about four orbitals per hundred atoms out of each band. The formation energy is from the elements' crystals, with no correction. The quench is many orders of magnitude faster than any real melt's, and the glass has no hydrogen or pores, so a deposited film may be denser or lighter. This composition may crystallise or unmix when it is really melted. In tests r²SCAN-D3 lowered the potential's resting cells by 20 to 75 meV/atom, so the potential's structures are approximate.", "check_against_measurements": "None of these values has been checked against measurements.", "atoms_in_the_cell": {"As": 12, "Ge": 23, "S": 41}, "shows_crystalline_order": false, "formation_energy_ev_per_atom": -0.193, "r2scan_gap_ev": 0.544, "r2scan_gap_without_tail_states_ev": 1.833, "hse06_gap_ev": 0.955, "hse06_gap_without_tail_states_ev": 2.338, "relaxation": {"converged": true, "steps": 8, "energy_change_ev": -1.304, "largest_force_left_ev_per_angstrom": 0.052}, "structure_from_the_learned_potential": {"cubic_cell_side_angstrom": 12.699, "positions_angstrom": {"As": [[4.15, 3.919, 11.757], [9.484, 10.08, 0.414], [1.424, 6.133, 3.109], [8.139, 8.098, 12.58], [5.52, 6.367, 1.437], [10.349, 2.036, 3.812], [8.393, 11.474, 6.879], [0.348, 8.349, 3.569], [7.878, 6.892, 2.071], [6.239, 5.21, 12.036], [5.329, 4.156, 2.595], [9.052, 5.223, 10.165]], "Ge": [[0.611, 7.23, 12.486], [8.534, 3.883, 4.083], [9.918, 0.215, 8.159], [4.91, 1.869, 10.284], [1.066, 0.399, 1.722], [2.363, 10.318, 12.332], [4.278, 5.365, 8.215], [4.874, 11.088, 1.692], [0.127, 7.941, 6.028], [7.302, 6.676, 9.186], [11.411, 2.153, 1.537], [9.468, 12.465, 4.806], [0.984, 8.912, 9.39], [2.695, 5.473, 6.153], [12.007, 1.949, 6.992], [10.373, 8.004, 8.499], [3.277, 12.274, 4.512], [9.698, 9.491, 2.753], [7.279, 11.34, 0.411], [2.748, 2.168, 6.994], [11.291, 5.638, 0.691], [6.418, 0.892, 4.859], [7.965, 0.458, 10.848]], "S": [[1.158, 12.238, 3.785], [3.225, 6.725, 4.328], [4.562, 2.953, 8.12], [4.343, 2.845, 0.97], [7.176, 2.254, 9.845], [8.262, 8.656, 8.884], [9.861, 6.752, 11.779], [9.977, 2.429, 7.829], [0.415, 9.482, 0.32], [2.356, 10.528, 10.115], [6.39, 5.804, 7.361], [2.993, 12.654, 6.722], [0.906, 2.632, 1.786], [10.987, 7.609, 2.917], [12.08, 2.871, 4.954], [6.692, 11.324, 10.86], [1.534, 9.194, 7.226], [4.305, 10.407, 3.877], [10.642, 5.783, 8.683], [2.798, 12.443, 0.433], [7.954, 0.822, 0.33], [2.328, 6.464, 1.082], [4.154, 9.276, 0.445], [5.614, 6.918, 10.674], [6.388, 12.474, 6.823], [1.507, 6.983, 10.382], [0.484, 5.821, 6.611], [7.381, 3.423, 2.118], [7.664, 8.761, 3.354], [10.874, 10.955, 3.917], [7.124, 2.843, 5.596], [10.058, 12.541, 10.341], [10.679, 8.491, 6.356], [11.745, 0.034, 0.8], [10.46, 3.489, 0.051], [2.725, 3.419, 5.177], [11.544, 9.392, 9.81], [0.981, 2.658, 8.299], [4.545, 1.196, 3.656], [11.905, 12.424, 7.157], [7.692, 12.479, 3.421]]}}, "structure_relaxed_by_dft": {"cubic_cell_side_angstrom": 12.699, "positions_angstrom": {"As": [[4.104, 4.109, 11.632], [9.208, 10.082, 0.549], [1.348, 6.135, 3.224], [7.991, 8.04, 0.059], [5.488, 6.378, 1.517], [10.436, 2.186, 3.788], [8.468, 11.715, 6.701], [0.47, 8.453, 3.665], [7.876, 6.803, 2.248], [6.132, 5.426, 11.982], [5.511, 4.078, 2.47], [8.89, 5.254, 10.316]], "Ge": [[0.469, 7.02, 12.616], [8.617, 4.059, 4.073], [9.833, 0.462, 8.107], [4.773, 1.967, 10.274], [1.202, 0.385, 1.782], [2.248, 10.128, 12.343], [4.19, 5.351, 8.37], [4.738, 10.961, 1.597], [0.169, 7.764, 6.056], [7.193, 6.757, 9.194], [11.658, 2.19, 1.428], [9.575, 12.605, 4.646], [0.901, 8.832, 9.478], [2.749, 5.364, 6.177], [12.047, 1.995, 6.907], [10.325, 7.951, 8.496], [3.347, 12.281, 4.446], [9.621, 9.481, 2.89], [7.104, 11.446, 0.472], [2.825, 2.13, 6.901], [10.975, 5.558, 0.879], [6.48, 0.992, 4.761], [7.844, 0.493, 10.902]], "S": [[1.215, 12.243, 3.808], [3.219, 6.689, 4.391], [4.569, 2.931, 8.047], [4.515, 2.882, 0.808], [7.092, 2.255, 9.866], [8.262, 8.692, 8.838], [9.727, 6.829, 11.868], [10.109, 2.663, 7.761], [0.372, 9.343, 0.463], [2.116, 10.6, 10.2], [6.236, 5.967, 7.366], [3.061, 12.583, 6.646], [1.182, 2.597, 1.731], [11.1, 7.757, 2.971], [12.335, 2.727, 4.808], [6.499, 11.374, 10.994], [1.598, 8.942, 7.359], [4.212, 10.338, 3.719], [10.583, 5.772, 8.934], [2.935, 12.224, 0.522], [7.999, 0.792, 0.403], [2.246, 6.288, 1.144], [4.161, 9.2, 0.3], [5.546, 7.164, 10.649], [6.36, 12.423, 6.629], [1.5, 6.963, 10.539], [0.493, 5.617, 6.526], [7.681, 3.588, 2.003], [7.677, 8.622, 3.619], [10.859, 10.893, 4.041], [7.16, 2.934, 5.492], [9.926, 12.672, 10.265], [10.7, 8.219, 6.346], [11.931, 0.021, 0.809], [10.913, 3.46, 12.474], [2.793, 3.34, 5.076], [11.471, 9.384, 9.771], [1.065, 2.57, 8.206], [4.608, 1.12, 3.484], [11.772, 12.486, 7.098], [7.765, 12.585, 3.328]]}}, "run_times": ["a learned potential's quench at 0.5 K/ps in LAMMPS, 4 melts to a run, 4 runs (400 atoms): 7,191 to 7,351 s each on 4 vCPUs (AMD EPYC).", "a learned potential's quench of 6 small cells in LAMMPS (79 atoms): 273 s on 4 vCPUs (AMD EPYC).", "r²SCAN-D3 relaxation, 6 runs (76 to 82 atoms): 50 to 278 s each on 16 vCPUs (AMD EPYC, Intel Xeon).", "r²SCAN-D3 single point, 6 runs (76 to 82 atoms): 6 to 24 s each on 16 vCPUs (AMD EPYC, Intel Xeon).", "HSE06 single point, 6 runs (76 to 82 atoms): 15 to 51 s each on 16 vCPUs (AMD EPYC)."]}